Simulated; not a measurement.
{"material": "amorphous Si₅₅Ta₄₅ oxynitride with 8% N", "family": "silicate, aluminate and oxynitride glasses", "design": {"Al": 0, "Mg": 0, "Sr": 0, "La": 0, "Y": 0, "Sc": 0, "Ta": 45, "Ti": 0, "nitrogen": 8}, "nominal_atomic_percent": {"Si": 17.52, "Ta": 14.33, "O": 62.7, "N": 5.45}, "method": "One small cell of this glass, which a learned potential quenched from the melt. r²SCAN in the DFT code relaxed the atoms without spin, in a cell whose volume the potential had set, and HSE06 was run on the result. A gap lies between a cell's highest filled and lowest empty levels at Γ, so tail and defect states count. The formation energy is from the elements' crystals and O₂ and N₂ molecules, with no correction. The quench is many orders of magnitude faster than any real melt's, and the glass has no hydrogen or pores, so a deposited film may be denser or lighter. This composition may crystallise, unmix or lose nitrogen when it is really melted.", "check_against_measurements": "None of these values has been checked against measurements.", "atoms_in_the_cell": {"N": 4, "O": 52, "Si": 14, "Ta": 12}, "shows_crystalline_order": false, "formation_energy_ev_per_atom": -2.745, "r2scan_gap_ev": 2.884, "hse06_gap_ev": 3.786, "relaxation": {"converged": true, "steps": 17, "energy_change_ev": -0.423, "largest_force_left_ev_per_angstrom": 0.049}, "structure_from_the_learned_potential": {"cubic_cell_side_angstrom": 10.833, "positions_angstrom": {"N": [[8.878, 4.675, 9.072], [5.272, 8.663, 0.326], [2.532, 6.346, 7.05], [9.83, 0.817, 3.246]], "O": [[9.854, 3.025, 1.411], [1.992, 5.565, 4.474], [7.866, 9.828, 3.39], [8.067, 2.194, 7.917], [5.432, 9.412, 3.127], [7.741, 2.925, 10.487], [7.538, 8.568, 5.885], [9.002, 7.609, 8.471], [6.236, 5.504, 4.294], [6.174, 3.887, 8.551], [5.32, 6.181, 7.116], [4.463, 8.818, 8.007], [2.655, 8.062, 5.321], [0.98, 10.446, 0.306], [6.836, 6.299, 9.078], [9.101, 10.216, 7.462], [1.84, 5.419, 9.503], [7.095, 9.461, 9.033], [7.754, 3.436, 3.102], [2.662, 1.823, 8.268], [0.122, 7.01, 5.634], [4.821, 2.458, 6.533], [5.414, 0.768, 8.747], [10.18, 8.949, 4.092], [7.444, 0.425, 5.636], [5.442, 0.396, 1.169], [9.767, 9.404, 1.622], [2.711, 1.448, 1.023], [9.645, 9.628, 9.908], [4.646, 6.126, 9.916], [8.583, 6.774, 4.304], [3.253, 9.869, 1.733], [5.387, 7.909, 5.238], [4.814, 10.638, 5.397], [0.164, 3.854, 3.663], [1.767, 5.051, 1.845], [4.535, 2.698, 10.405], [0.564, 7.899, 0.13], [2.201, 1.666, 5.739], [8.034, 5.801, 6.827], [5.502, 6.295, 1.662], [3.104, 7.097, 0.78], [0.042, 1.519, 7.236], [3.435, 10.417, 10.03], [10.538, 5.446, 0.278], [7.958, 5.406, 1.308], [0.014, 6.505, 3.075], [5.3, 3.659, 1.923], [3.91, 4.403, 8.282], [1.473, 3.837, 7.304], [9.234, 2.459, 5.313], [4.193, 1.889, 3.413]], "Si": [[0.983, 5.175, 3.251], [10.103, 7.354, 4.264], [9.458, 10.039, 3.082], [1.722, 6.723, 5.594], [2.535, 10.714, 0.523], [1.489, 2.197, 7.145], [10.638, 9.33, 0.289], [5.452, 5.462, 8.647], [8.298, 6.145, 8.414], [4.894, 9.704, 1.663], [2.381, 4.986, 8.034], [8.691, 9.219, 8.687], [7.73, 3.4, 8.942], [4.702, 7.02, 0.459]], "Ta": [[4.063, 7.623, 6.596], [1.46, 6.231, 0.322], [4.48, 2.029, 1.384], [5.238, 9.792, 9.442], [8.959, 1.16, 6.652], [6.551, 4.903, 2.527], [9.077, 4.301, 0.301], [7.095, 6.732, 5.508], [4.454, 2.399, 8.529], [4.004, 1.45, 5.201], [6.551, 9.761, 4.748], [9.513, 2.619, 3.363]]}}, "structure_relaxed_by_dft": {"cubic_cell_side_angstrom": 10.833, "positions_angstrom": {"N": [[8.918, 4.721, 9.008], [5.276, 8.649, 0.345], [2.491, 6.301, 7.028], [9.97, 0.791, 3.187]], "O": [[9.984, 3.155, 1.417], [1.893, 5.732, 4.455], [7.958, 9.85, 3.415], [8.086, 2.226, 7.898], [5.456, 9.479, 3.158], [7.863, 2.947, 10.458], [7.062, 8.61, 5.889], [9.019, 7.643, 8.403], [6.322, 5.275, 4.324], [6.205, 3.895, 8.575], [5.293, 6.219, 7.17], [4.484, 8.781, 8.022], [2.448, 8.182, 5.517], [0.998, 10.535, 0.292], [6.866, 6.337, 9.075], [9.059, 10.232, 7.382], [1.893, 5.429, 9.528], [7.127, 9.444, 9.052], [7.813, 3.327, 3.024], [2.761, 1.832, 8.272], [10.804, 7.019, 5.686], [4.857, 2.416, 6.497], [5.44, 0.725, 8.716], [10.247, 8.893, 3.987], [7.455, 0.564, 5.582], [5.462, 0.371, 1.165], [9.756, 9.426, 1.527], [2.743, 1.454, 1.062], [9.723, 9.687, 9.804], [4.69, 6.09, 9.965], [8.376, 6.983, 4.388], [3.253, 9.856, 1.74], [5.03, 7.451, 5.07], [4.772, 10.58, 5.481], [0.325, 3.729, 3.734], [1.62, 5.159, 1.859], [4.605, 2.578, 10.407], [0.678, 8.004, 0.101], [2.212, 1.659, 5.769], [7.954, 5.87, 6.791], [5.568, 6.247, 1.7], [3.15, 7.039, 0.809], [0.075, 1.529, 7.303], [3.491, 10.432, 10.059], [10.486, 5.627, 0.148], [7.985, 5.377, 1.337], [10.545, 6.318, 3.178], [5.263, 3.632, 1.928], [3.944, 4.393, 8.309], [1.493, 3.814, 7.367], [9.295, 2.467, 5.296], [4.274, 1.749, 3.421]], "Si": [[0.886, 5.173, 3.3], [9.958, 7.337, 4.305], [9.537, 10.022, 3.019], [1.577, 6.78, 5.661], [2.563, 10.719, 0.528], [1.536, 2.191, 7.188], [10.679, 9.396, 0.221], [5.489, 5.488, 8.677], [8.314, 6.179, 8.372], [4.89, 9.681, 1.683], [2.417, 4.97, 8.058], [8.709, 9.244, 8.626], [7.8, 3.449, 8.931], [4.747, 6.981, 0.509]], "Ta": [[3.964, 7.635, 6.56], [1.45, 6.291, 0.311], [4.507, 1.976, 1.393], [5.256, 9.739, 9.431], [9.028, 1.231, 6.655], [6.595, 4.778, 2.526], [9.14, 4.355, 0.305], [6.855, 6.664, 5.51], [4.563, 2.386, 8.52], [4.003, 1.399, 5.22], [6.608, 9.967, 4.708], [9.624, 2.586, 3.326]]}}, "run_times": ["a learned potential's quench at 7 K/ps in LAMMPS, 4 melts to a run, 4 runs (399 to 402 atoms): 2,435 to 2,527 s each on 4 vCPUs (Intel Xeon).", "a learned potential's quench of 6 small cells in LAMMPS (82 atoms): 142 s on 4 vCPUs (Intel Xeon).", "r²SCAN relaxation, 6 runs (78 to 82 atoms): 58 to 104 s each on 16 vCPUs (Intel Xeon).", "r²SCAN single point, 6 runs (78 to 82 atoms): 7 to 13 s each on 16 vCPUs (Intel Xeon).", "HSE06 single point, 6 runs (78 to 82 atoms): 18 to 41 s each on 16 vCPUs (Intel Xeon)."]}